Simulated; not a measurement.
{"formula": "InSnS3", "space_group": "P-31m", "property": "effective masses", "method": {"name": "r²SCAN+rVV10 without spin–orbit coupling or phonons, as the bare bands' conductivity masses, averaged over each edge's carriers at 300 K", "program": "The DFT code and BoltzTraP2 26.3.1"}, "notes": ["A carrier's mass is the harmonic mean over directions.", "The distance to the next band is the least at one k-point, among the states within 0.1 eV of the edge."], "caution": "Some of these results are doubtful; see the notes after them.", "values": {"electron_mass_mₑ": 0.19, "electron_masses_by_direction_mₑ": {"in the ab plane": 0.17, "along c": 0.28}, "electron_density_of_states_mass_mₑ": 0.19, "effective_density_of_conduction_states_at_300_K_per_cm3": 2.1e+18, "conduction_bottom_at": "Γ", "distance_to_the_next_conduction_band_eV": 1.2, "hole_mass_mₑ": 1.5, "hole_masses_by_direction_mₑ": {"in the ab plane": 3.1, "along c": 0.73}, "hole_density_of_states_mass_mₑ": 6.6, "effective_density_of_valence_states_at_300_K_per_cm3": 4.3e+20, "valence_top_at": "M", "distance_to_the_next_valence_band_eV": 0.69}, "structure": {"cell": {"a": 6.499, "c": 6.715}, "sites": [["In", "2c", "1/3", "2/3", 0], ["Sn", "2e", 0, 0, 0.1982], ["S", "6k", 0.3683, 0, 0.2547]], "relaxed_in": "r²SCAN+rVV10", "starting_structure": "a guess, made by putting other elements into a structure that a learned potential had relaxed, and scaling its cell"}, "ground_state": {"method": "r²SCAN+rVV10", "program": "dft", "energy_above_hull_meV_per_atom": 156, "magnetic_order": "none"}, "notes_on_the_results": {"notes": ["The gap of these bands, 0.58 eV, is well under HSE06's with spin–orbit coupling, 1.01, so a light band's mass is probably too light.", "The remaining notes are on the crystal's structure and ground state.", "At its size, the gap in r²SCAN+rVV10 is typically 20 to 40% too narrow, by our tests, and can be under half the real one."], "on_the_method": {"known_error": "These bands' gap is far from HSE06's, which our tests don't cover, and a light band's mass can then be off by a factor of two or more."}}, "run_times": {"this_property": ["r²SCAN+rVV10 single point with band energies, 2 runs (10 atoms, 5×5×5 k-mesh): 8 s (bands at 1 k-point) and 13 s (bands at 40 k-points) on 4 vCPUs (AMD EPYC).", "r²SCAN+rVV10 single point with band energies, 5 runs (10 atoms, 5×5×5 k-mesh): from 5 s (bands at 58 k-points) to 16 s (bands at 320 k-points) on 16 vCPUs (AMD EPYC), summing to 52 s.", "BoltzTraP2, band interpolation and Boltzmann transport (10 atoms, 2 bands, 550 irreducible k-points): 18 s on 4 vCPUs (Intel Xeon).", "Together these used 16 vCPU-minutes."]}}